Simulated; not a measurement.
{"series": "Wet etching by F⁻, with 3 further water molecules: Si(OH)₂R–NHSiH₃", "what_changes": "the group R on the centre", "about": "These values are gathered from the members' own records, and the series may have further members that aren't given here. A pair of members is compared in the methods that have both. The methods disagree on it if two put it in opposite orders, each by more than any stated margin, and it's otherwise too close to tell if one is within that margin. Signs are counted likewise. A percentage is null where the mean size is within the margin. Agreement between methods doesn't show that they're right.", "quantities": [{"quantity": "the free-energy barrier at 25 °C, in kJ/mol, as the largest rise from the separate reactants, their complex or an intermediate", "methods_and_checks": ["Each cluster is a free molecule, whose name gives the bond that breaks after a dash, or as atoms 1 and 2 of its SMILES, and one step's rate isn't a film's etch rate. The functionals' values are def2-TZVPD single points by PySCF 2.15.1, in SMD water unless another continuum is named, on B3LYP-D4's structures, which a learned potential proposed, and with B3LYP-D4's vibrations. Any CCSD(T) is Psi4 1.11's DLPNO, with MP2's correction to the basis limit and ωB97M-V's solvation. The separate reactants are the cluster alone, and the etchant with its waters, each at 1 mol/L but for water, which is pure. Every method's barrier is along the path whose top is the lowest found by ωB97M-V, though it may start from a minimum beside that path, and every method's highest free energy is on that same path, which needn't be the lowest by the other methods. These calculations missed their check against measurements. ωB97M-V's barriers are 13 kJ/mol (17%) off on average for molecules in water, and order 49 of 53 clearly different pairs rightly, but its differences are about as far off as the measured ones are large. Against films' etch rates it's 27 kJ/mol (30%) off for Si, Ge and their compounds, and 44 (54%) too low for metals' oxides. It orders only 24 of 35 clear pairs of films rightly, and wrongly makes nitride faster than silica in dilute HF, and Ge slower than Si in H₂O₂."], "members": [{"member": "SiH(OH)₂–NHSiH₃", "note": "Associative.", "ωB97M-V": 64.1, "PBE0-D3(BJ)": 57.8, "r²SCAN-D4": 46.7, "LC-ωPBE-D3(BJ)": 67.2, "CCSD(T)": 68.3, "ωB97M-V in C-PCM": 58.5}, {"member": "Si(CH₃)(OH)₂–NHSiH₃", "note": "Associative.", "ωB97M-V": 78.2, "PBE0-D3(BJ)": 74.8, "r²SCAN-D4": 64.4, "LC-ωPBE-D3(BJ)": 80.9, "CCSD(T)": 81.9, "ωB97M-V in C-PCM": 75.6}, {"member": "Si(CH₂SiH₃)(OH)₂–NHSiH₃", "note": "Associative.", "ωB97M-V": 80.5, "PBE0-D3(BJ)": 77.0, "r²SCAN-D4": 64.0, "LC-ωPBE-D3(BJ)": 85.6, "ωB97M-V in C-PCM": 75.3}, {"member": "SiCl(OH)₂–NHSiH₃", "note": "Associative.", "ωB97M-V": 78.7, "PBE0-D3(BJ)": 70.1, "r²SCAN-D4": 62.8, "LC-ωPBE-D3(BJ)": 74.9, "CCSD(T)": 85.1, "ωB97M-V in C-PCM": 79.8}, {"member": "Si(OPO(OH)₂)(OH)₂–NHSiH₃", "note": "Associative.", "ωB97M-V": 37.9, "PBE0-D3(BJ)": 36.3, "r²SCAN-D4": 30.3, "LC-ωPBE-D3(BJ)": 33.0}, {"member": "Si(OSi(OH)₃)(OH)₂–NHSiH₃", "note": "Associative.", "ωB97M-V": 55.4, "PBE0-D3(BJ)": 55.8, "r²SCAN-D4": 45.3, "LC-ωPBE-D3(BJ)": 60.6, "ωB97M-V in C-PCM": 59.9}]}, {"quantity": "the path's highest free energy above the separate reactants at 25 °C, in kJ/mol", "methods_and_checks": ["Each cluster is a free molecule, whose name gives the bond that breaks after a dash, or as atoms 1 and 2 of its SMILES, and one step's rate isn't a film's etch rate. The functionals' values are def2-TZVPD single points by PySCF 2.15.1, in SMD water unless another continuum is named, on B3LYP-D4's structures, which a learned potential proposed, and with B3LYP-D4's vibrations. Any CCSD(T) is Psi4 1.11's DLPNO, with MP2's correction to the basis limit and ωB97M-V's solvation. The separate reactants are the cluster alone, and the etchant with its waters, each at 1 mol/L but for water, which is pure. Every method's barrier is along the path whose top is the lowest found by ωB97M-V, though it may start from a minimum beside that path, and every method's highest free energy is on that same path, which needn't be the lowest by the other methods. These calculations missed their check against measurements. ωB97M-V's barriers are 13 kJ/mol (17%) off on average for molecules in water, and order 49 of 53 clearly different pairs rightly, but its differences are about as far off as the measured ones are large. Against films' etch rates it's 27 kJ/mol (30%) off for Si, Ge and their compounds, and 44 (54%) too low for metals' oxides. It orders only 24 of 35 clear pairs of films rightly, and wrongly makes nitride faster than silica in dilute HF, and Ge slower than Si in H₂O₂."], "members": [{"member": "SiH(OH)₂–NHSiH₃", "ωB97M-V": 64.1, "PBE0-D3(BJ)": 57.8, "r²SCAN-D4": 46.7, "LC-ωPBE-D3(BJ)": 67.2, "CCSD(T)": 68.3, "ωB97M-V in C-PCM": 58.5}, {"member": "Si(CH₃)(OH)₂–NHSiH₃", "ωB97M-V": 78.2, "PBE0-D3(BJ)": 74.8, "r²SCAN-D4": 64.4, "LC-ωPBE-D3(BJ)": 80.9, "CCSD(T)": 81.9, "ωB97M-V in C-PCM": 75.6}, {"member": "Si(CH₂SiH₃)(OH)₂–NHSiH₃", "ωB97M-V": 80.5, "PBE0-D3(BJ)": 77.0, "r²SCAN-D4": 64.0, "LC-ωPBE-D3(BJ)": 85.6, "ωB97M-V in C-PCM": 75.3}, {"member": "SiCl(OH)₂–NHSiH₃", "ωB97M-V": 62.1, "PBE0-D3(BJ)": 61.4, "r²SCAN-D4": 45.8, "LC-ωPBE-D3(BJ)": 72.8, "CCSD(T)": 69.3, "ωB97M-V in C-PCM": 53.3}, {"member": "Si(OPO(OH)₂)(OH)₂–NHSiH₃", "ωB97M-V": -0.8, "PBE0-D3(BJ)": -4.7, "r²SCAN-D4": -14.1, "LC-ωPBE-D3(BJ)": 2.3}, {"member": "Si(OSi(OH)₃)(OH)₂–NHSiH₃", "ωB97M-V": 55.4, "PBE0-D3(BJ)": 49.4, "r²SCAN-D4": 33.9, "LC-ωPBE-D3(BJ)": 60.6, "ωB97M-V in C-PCM": 50.4}]}]}